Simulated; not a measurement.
{"reaction": "Ni(EtCp)2 + OH → Ni(cyclo[C(CHCH3)CHCHCHCH])(EtCp) + H2O", "what": "Abstraction in the gas: OH takes H from C.", "abbreviations": {"EtCp": "ethylcyclopentadienyl, C7H9"}, "about": "One reaction of two uncharged molecules in the gas. The first is a precursor for atomic layer or chemical vapour deposition, a fragment of one or the product of its earlier exchanges, and the other a co-reactant, etchant, by-product or radical that it may meet. Such reactions run where doses overlap, and are only analogues of those on a surface. The reaction was listed by rule, so the same pair may react faster in another way, and its molecules may never have been made. Each is taken as a monomer, though some, such as BH3 and many of Al's, dimerise. Formulas show which atoms are joined, and no multiple bonds.", "method": {"program": "PySCF 2.15.1, in Gaussian basis sets with density fitting. Elements beyond Kr have scalar-relativistic core potentials, and lighter ones no relativity.", "search": "The learned potential OrbMol-v2 searched each molecule's shapes, conformers and spins. It sought the path from random guesses with the bonds half made, and by drawing the free molecules together, and followed each saddle down on both sides. Isomers of one complex are taken to interconvert freely.", "structures": "The lowest few forms of each molecule and the lowest path's saddles were relaxed in ωB97X-D3(BJ), in def2-TZVP with def2-SVP on C and H. So were that path's intermediates, and the reactants' complex and the deepest one where the potential binds them by over 34 kJ/mol, in one whole spin. That functional also gave the harmonic vibrations (by finite differences), the dipoles, the Mayer bond orders and the Hirshfeld charges, whose free atoms are spherical, spin-restricted Hartree–Fock ones.", "energies": "Single points on those structures in def2-TZVPD, with no counterpoise correction. ωB97M-V is the main method, and each molecule has the spin that is lowest in it. Open shells are unrestricted, and so is a singlet saddle, pair's complex or molecule with a partly filled d shell, where ωB97X-D3(BJ) finds that lower. Those states were tested for stability only in that functional, from which the others start. The d⁰ molecules of Cr, Ru and Os were tested too, unless a doubt says otherwise, but are taken as open shells only where all four functionals prefer that by 8 kJ/mol or more, since exact exchange favours it. Other singlet molecules are restricted and untested. r²SCAN has no exact exchange, and usually puts barriers too low. Spin–orbit coupling is left out, but for the levels of free O, OH and halogen atoms, which are from separate first-order PBE0 runs in our DFT code.", "thermal_terms": "Ideal gases at 1 bar, of rigid rotors with unscaled harmonic vibrations, each in one conformer. The entropy of modes under about 100 cm⁻¹ is damped by Grimme's formula. All the methods share these terms.", "rates": "Transition-state theory from the free reactants over each saddle, with Eckart's tunnelling. That is in series with their meeting, as hard spheres 5 Å across, and with the products' parting, by detailed balance with such a meeting (or for a single product, with its falling apart at kT/h). They're forward rates, in the limit of high pressure, with any complex in a steady state. An error of 10 kJ/mol changes one eightfold at 300 °C. The shared entropies' error can be tenfold too, and isn't in the spread."}, "known_errors": ["Against measurements on small molecules, ωB97M-V missed three of our five marks. Its reaction enthalpies are off by 7 kJ/mol on average (8%) in 27 cases with no transition metal, which passed, and by 20 (24%) in 14 with one, which missed. Its 16 rates of abstraction are off threefold on average, which passed. Its 12 other rates are off twentyfold, and their changes between like cases by 106%, which missed. The worst are its only two of transition metals: Ti(NMe2)4 with NH3 is ten million times too slow, for no known reason, and Fe(CO)4 with H2, which changes spin, 20,000 times too fast. Its 20 activation energies are off by 7 kJ/mol (42%), which missed. In that order CCSD(T), which lacks that Ti case, is off by 6%, 16%, elevenfold, eightfold and 21%. Four more cases have no calculated rate. Nearly all the rates are of silanes and germanes, and none is of Mo, W, Ru, Rh or Ir, nor of an exchange between centres, a silylation, an addition to an oxo or a transfer of O.", "In 47 random cases with a rate, most of them small, a separate search from other random starts gave one over ten times higher in 1 (2%), by 300,000 times, and over ten times lower in 2.", "DFT refines only the potential's lowest saddle for a stage, unless that fails. "], "molecules": {"Ni(EtCp)2": {"spin": "triplet", "other_spins_over_it_kJ_mol": {"singlet, as one determinant that mixes spins (⟨S²⟩ is 1.01 in ωB97M-V), so the pure spin's gap can be twice this": {"ωB97M-V": 42.8, "PW6B95-D3(BJ)": 38.4, "PBE0-D3(BJ)": 39.2, "r²SCAN-D4": 33.1}}, "reacting_bonds": ["C–H 1.10 Å, order 0.94"], "charges_e": ["Ni +0.22", "C -0.07"], "dipole_D": 0.49, "symmetry_number": 1}, "OH": {"spin": "doublet", "dipole_D": 1.75, "symmetry_number": 1}, "Ni(cyclo[C(CHCH3)CHCHCHCH])(EtCp)": {"spin": "doublet", "charges_e": ["Ni +0.18"], "dipole_D": 0.95, "symmetry_number": 1}, "H2O": {"spin": "singlet", "reacting_bonds": ["O–H 0.96 Å, order 1.00"], "dipole_D": 2.05, "symmetry_number": 2}}, "reaction_enthalpy_at_298_K_kJ_mol": {"ωB97M-V": -141.6, "PW6B95-D3(BJ)": -142.8, "PBE0-D3(BJ)": -145.1, "r²SCAN-D4": -161.1, "range": "19.5 kJ/mol, 13% of their mean size", "signs": "agree"}, "of_which_zero_point_kJ_mol": 2.5, "reaction_entropy_at_298_K_J_mol_K": -2.8, "ωB97M-V_reaction_free_energy_at_1_bar_kJ_mol": {"100 °C": -140.7, "200 °C": -140.7, "300 °C": -140.6, "400 °C": -140.5}, "paths": [{"whole_spin": "doublet", "tries": 224, "path": "The lowest found. A lower one may exist.", "stages": [{"saddle_between": "the reactants' complex and the products' complex, by descents in DFT", "imaginary_mode_cm-1": "272i", "enthalpy_over_the_free_reactants_at_298_K_kJ_mol": {"ωB97M-V": -10.0, "PW6B95-D3(BJ)": -27.1, "PBE0-D3(BJ)": -34.3, "r²SCAN-D4": -83.6, "range": "73.6 kJ/mol, 190% of their mean size", "signs": "agree"}, "of_which_zero_point_kJ_mol": 2.3, "entropy_at_298_K_J_mol_K": -171.6, "parting": ["C–H 1.18 Å, order 0.71"], "forming": ["O–H 1.57 Å, order 0.29"], "charge_on_the_first_reactants_atoms_e": 0.43, "spin_on_them": 1.04, "structure_Å": "Ni 0.00 0.00 0.00; C -3.47 -1.58 1.24; H -3.94 -2.53 1.55; H -2.78 -1.28 2.05; H -4.26 -0.82 1.17; C -2.71 -1.78 -0.06; H -1.87 -2.61 0.02; H -3.35 -2.16 -0.87; C -2.00 -0.59 -0.56; C -2.01 0.74 -0.06; H -2.56 1.09 0.81; C -1.10 1.52 -0.83; H -0.88 2.58 -0.69; C -0.58 0.69 -1.89; H 0.14 1.00 -2.65; C -1.08 -0.61 -1.69; H -0.83 -1.52 -2.24; C 2.58 -1.82 -2.13; H 1.81 -1.20 -2.62; H 2.82 -2.65 -2.81; H 3.49 -1.20 -2.03; C 2.08 -2.34 -0.79; H 2.86 -2.96 -0.31; H 1.19 -3.00 -0.88; C 1.69 -1.28 0.19; C 0.73 -1.48 1.26; H 0.17 -2.42 1.34; C 0.63 -0.27 2.00; H -0.02 -0.09 2.86; C 1.42 0.71 1.34; H 1.52 1.76 1.63; C 2.10 0.07 0.24; H 2.78 0.57 -0.45; O -0.61 -3.54 -0.04; H -0.98 -4.43 -0.11"}], "lowest_complexes_found": [{"what": "the reactants' complex", "enthalpy_over_the_free_reactants_at_298_K_kJ_mol": {"ωB97M-V": -102.9, "PW6B95-D3(BJ)": -103.8, "PBE0-D3(BJ)": -110.2, "r²SCAN-D4": -148.9, "range": "46.0 kJ/mol, 40% of their mean size", "signs": "agree"}, "entropy_at_298_K_J_mol_K": -157.0, "parting": ["C–H 1.10 Å, order 0.92"], "forming": ["O–H 2.89 Å, order 0.00"], "other_bonds_between_the_two": ["Ni–O 1.79 Å, order 1.07"], "charge_on_the_first_reactants_atoms_e": 0.24, "spin_on_them": 0.9}]}], "rates": {"°C": [100, 200, 300, 400], "log10_rate_constant_cm3_per_molecule_and_s": {"ωB97M-V": [-13.9, -14.0, -14.0, -14.0], "PW6B95-D3(BJ)": [-11.5, -12.1, -12.4, -12.6], "PBE0-D3(BJ)": [-10.6, -11.3, -11.8, -12.1], "r²SCAN-D4": [-9.3, -9.2, -9.2, -9.2], "range": [4.6, 4.8, 4.8, 4.8]}, "ωB97M-V_log10_chance_per_collision": [-4.7, -4.8, -4.8, -4.8], "ωB97M-V_limited_at_300_°C_by": "a saddle", "ωB97M-V_tunnelling_factor_at_the_highest_saddle": [1.0, 1.0, 1.0, 1.0]}, "doubts": ["Some of these results are doubtful; see the notes after them."], "notes_on_the_results": {"doubts": ["Its highest saddle lies below the free reactants in electronic energy, where transition-state theory overstates the rate. No barrier was sought on the way into the complex before it."]}, "run_times": ["search over shapes, conformers and spins, with the learned potential OrbMol-v2, 2 runs (32 to 33 atoms): 119 to 515 s each on 16 vCPUs (AMD EPYC, Intel Xeon).", "ωB97X-D3(BJ) relaxations and vibrations, and single points in four functionals, in PySCF, 2 runs (32 to 33 atoms): 8,956 to 12,787 s each on 16 vCPUs (AMD EPYC, Intel Xeon).", "search over shapes, conformers and spins, with the learned potential OrbMol-v2, 2 runs (2 to 3 atoms): 9 to 13 s each on 4 vCPUs (Intel Xeon).", "ωB97X-D3(BJ) relaxations and vibrations, and single points in four functionals, in PySCF, 2 runs (2 to 3 atoms): 7 to 18 s each on 4 vCPUs (AMD EPYC).", "search for a reaction's path, with the learned potential OrbMol-v2, 2 runs (35 atoms): 2,261 to 3,164 s each on 16 vCPUs (AMD EPYC).", "ωB97X-D3(BJ) saddle search and vibrations, and single points in four functionals, in PySCF (35 atoms): 16,717 s on 16 vCPUs (AMD EPYC).", "ωB97X-D3(BJ) relaxation of a complex, its vibrations, and single points in four functionals, in PySCF (35 atoms): 15,255 s on 16 vCPUs (Intel Xeon)."]}